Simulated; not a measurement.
{"property": "nucleation of a metal on a surface: a small cluster, flat against heaped", "metal": "Zn", "atoms": 4, "substrate": "Ag(111)", "series": ["Zn clusters on Ag(111), by the number of atoms", "Clusters of 4 atoms on Ag(111), by the metal", "Clusters of 4 Zn atoms, by the substrate"], "slab": "The slab was cut from the bulk crystal, and its lowest 32 atoms are held. Its cell has 64 atoms.", "method": "Plane-wave PAW DFT, with a dipole correction, a 3×3 k-mesh and 0.15 eV of Gaussian smearing, from which the energies are extrapolated to none. r²SCAN+rVV10 (cutoff 450 eV) chose the structures. RPBE (420 eV) and PBEsol (420 eV) relaxed those again wherever they give a value, with no wider search. Each of these has its own lattice constant. In the DFT code each final energy had a search for lower electronic states with collinear spins, which doesn't try every magnetic order. There is no spin–orbit, zero-point or thermal term, and no vibrations were calculated. The free atom is in each method's lowest state, which needn't be the real atom's.", "search": "The learned potentials PET-MAD-S v1.6.0 and PET-OMat-S v1.0.0 (with D3) relaxed 220 random, grown and altered starts, and any that split or came within 4.3 Å of its periodic image was dropped. r²SCAN+rVV10 at 450 eV on a 2×2 k-mesh shifted off Γ began to relax 16 of their low structures, and went on with 8, of which 4 had the full settings. A potential also chose some of the relaxations' steps, but every structure here ends on DFT's own forces (at most 0.06 eV/Å, or 0.08 in the other relaxed methods).", "definitions": "A cluster is heaped if an atom sits on top of others, or stands over 1.2 Å above one and clearly further from the slab, so an upright one counts. Any other is called flat, and can be tilted, puckered or even three-dimensional. Either may be a saddle. One under which a bond of the slab has parted counts apart, as reacted. Reactions, alloying and defects weren't searched for. But for their difference, the energies are of the lower of flat and heaped, and a positive binding is a gain.", "known_errors": "This method missed our own marks against measurements. In r²SCAN+rVV10, dimers' binding on metals had a median error of 47% (0.09 eV; always guessing the measured median gives 34%), too strong in 6 of 14, with the right sign in 10 of 11 changes over 0.1 eV. Lone atoms' binding, nearly all on metals, had a median error of 26% (0.53 eV; always guessing the measured median gives 15%), too strong in 21 of 26, with the right sign in 48 of 62 changes over 0.1 eV. Whether the flat cluster of six is the lower gave the observed wetting in 50 of 59 pairs, and wrongly said 'wets' in 9 and 'does not wet' in 0, while guessing that metals alone are wetted gets 50. No nitride, silica or passivated face was among these. A search of twice the effort from another seed, on 25 random pairs of this sort, ended over 0.1 eV lower for 8 of 129 structures and as much higher for 1 (by at most 1.2 eV, or 11% of that one's binding against free atoms). It found 6 forms that the first hadn't, and missed 3. With a denser mesh (and a metal one layer thicker) or a wider sheet, the binding per atom of 12 clusters of four against free atoms moved by at most 0.09 eV (2%). Heaped less flat moved by at most 0.11 eV (10% of its mean size), but for one case whose new search missed the lowest heap, by 2.0 eV.", "energies_eV": {"heaped less flat, for the whole cluster (positive if flat is lower)": {"r²SCAN+rVV10": 0.39, "RPBE": 0.14, "PBEsol": 0.34}, "binding per atom, against lone adatoms": {"r²SCAN+rVV10": 0.21, "RPBE": 0.13, "PBEsol": 0.14}, "binding of the last atom, against a lone adatom": {"r²SCAN+rVV10": 0.23, "RPBE": 0.12, "PBEsol": 0.14}, "energy per atom over the bulk metal": {"r²SCAN+rVV10": 0.4, "RPBE": 0.27, "PBEsol": 0.33}, "binding per atom, against free atoms": {"r²SCAN+rVV10": 1.29, "RPBE": 0.47, "PBEsol": 1.25}, "binding against two clusters, of 2 and 2 atoms": {"r²SCAN+rVV10": 0.55, "RPBE": 0.34, "PBEsol": 0.49}}, "agreement_on_the_sign": {"heaped less flat, for the whole cluster (positive if flat is lower)": "all 3 methods agree", "binding per atom, against lone adatoms": "all 3 methods agree"}, "structures_in_r²SCAN+rVV10": {"surface_cell_ang": [[11.53, 0.0], [5.77, 9.99]], "flat": {"shape": "planar", "raised_atoms": 0, "distances_between_neighbours_ang": [2.59, 2.63, 2.63, 2.66, 2.66], "each_atom's_nearest_in_the_slab_ang": ["Ag 2.63, Ag 2.66, Ag 2.67", "Ag 2.67, Ag 2.71, Ag 2.76", "Ag 2.64, Ag 2.64, Ag 2.67", "Ag 2.67, Ag 2.71, Ag 2.77"], "heights_over_the_clean_slab's_highest_atom_but_H_ang": [2.0, 2.07, 2.03, 2.07], "largest_move_of_a_slab_atom_but_H_ang": 0.2, "bader_charge_e": 0.49, "atoms'_Hirshfeld_moments_muB": [0.0, 0.0, 0.0, 0.0], "moment_of_the_cell_muB": 0.0, "work_function_eV": 4.24, "binding_within_the_cluster_lifted_off_and_frozen_eV": 0.53, "binding_of_that_frozen_cluster_to_the_slab_eV": 4.62, "distance_to_its_periodic_image_ang": 7.9, "atoms_from_its_middle_ang": ["Zn 0.01 -2.31 -0.04", "Zn -1.29 0.01 0.03", "Zn 0.00 2.30 -0.02", "Zn 1.29 0.01 0.03"], "nearest_slab_atoms_ang": ["Ag 0.00 -0.89 -2.24", "Ag -1.52 1.64 -2.07", "Ag 1.52 1.64 -2.07", "Ag 1.45 -3.41 -2.00", "Ag 0.00 4.11 -1.97", "Ag -1.45 -3.41 -2.00", "Ag -2.89 -0.88 -1.97", "Ag 2.89 -0.88 -1.97"]}, "heaped": {"shape": "three-dimensional", "raised_atoms": 1, "distances_between_neighbours_ang": [2.48, 2.48, 2.48, 2.92, 2.95, 2.96], "each_atom's_nearest_in_the_slab_ang": ["Ag 2.61, Ag 2.67, Ag 2.67", "Ag 2.61, Ag 2.67, Ag 2.67", "Ag 4.22", "Ag 2.61, Ag 2.66, Ag 2.67"], "heights_over_the_clean_slab's_highest_atom_but_H_ang": [2.03, 2.03, 3.84, 2.03], "largest_move_of_a_slab_atom_but_H_ang": 0.06, "bader_charge_e": 0.45, "atoms'_Hirshfeld_moments_muB": [0.0, 0.0, 0.0, 0.0], "moment_of_the_cell_muB": 0.0, "work_function_eV": 4.15, "binding_within_the_cluster_lifted_off_and_frozen_eV": 1.18, "binding_of_that_frozen_cluster_to_the_slab_eV": 3.58, "distance_to_its_periodic_image_ang": 8.6, "atoms_from_its_middle_ang": ["Zn -1.48 -0.85 -0.45", "Zn 0.01 1.69 -0.45", "Zn -0.01 -0.01 1.36", "Zn 1.48 -0.83 -0.45"], "nearest_slab_atoms_ang": ["Ag -2.91 -1.68 -2.47", "Ag 2.91 -1.68 -2.47", "Ag 0.00 3.36 -2.46", "Ag 1.49 0.86 -2.51", "Ag -1.48 0.86 -2.51", "Ag 0.00 -1.71 -2.51"]}}, "lone_adatom": {"binding_against_the_free_atom_eV": {"r²SCAN+rVV10": 1.08, "RPBE": 0.35, "PBEsol": 1.11}, "in_r²SCAN+rVV10": {"each_atom's_nearest_in_the_slab_ang": ["Ag 2.61, Ag 2.61, Ag 2.61"], "heights_over_the_clean_slab's_highest_atom_but_H_ang": [1.96], "largest_move_of_a_slab_atom_but_H_ang": 0.05, "bader_charge_e": 0.19, "atoms'_Hirshfeld_moments_muB": [0.0], "moment_of_the_cell_muB": 0.0, "work_function_eV": 4.23}}, "free_atom's_unpaired_electrons": {"r²SCAN+rVV10": 0.0, "RPBE": 0.0, "PBEsol": 0.0}, "bulk_metal_cohesive_energy_eV": {"r²SCAN+rVV10": 1.69, "RPBE": 0.74, "PBEsol": 1.58}, "clean_slab_in_r²SCAN+rVV10": {"work_function_eV": 4.53}, "other_runs": "Those of the lone adatom, the clean slab and the other references are in this pair's record of two atoms, and each smaller cluster's in its own.", "run_times": ["search for a cluster's structures on the learned potential PET-MAD-S v1.6.0 (68 atoms): 272 s on 8 vCPUs (Intel Xeon).", "search for a cluster's structures on the learned potential PET-OMat-S v1.0.0 (68 atoms): 196 s on 8 vCPUs (Intel Xeon).", "r²SCAN+rVV10 points of a first look at a cluster (first steps chosen on PET-MAD-S v1.6.0, corrected to them), in the DFT code, 9 runs (68 atoms): 17 to 18 s each on one H100.", "r²SCAN+rVV10 points of a first look at a cluster (first steps chosen on PET-OMat-S v1.0.0, corrected to them), in the DFT code, 7 runs (68 atoms): 15 to 19 s each on one H100.", "r²SCAN+rVV10 points that relax a cluster (first steps chosen on PET-OMat-S v1.0.0, corrected to them), in the DFT code (68 atoms): 18 s on one H100.", "r²SCAN+rVV10 points that relax a cluster, with the search for lower states (first steps chosen on PET-MAD-S v1.6.0, corrected to them), in the DFT code, 3 runs (68 atoms): 35 to 37 s each on one H100.", "r²SCAN+rVV10 points that relax a cluster, with the search for lower states (first steps chosen on PET-OMat-S v1.0.0, corrected to them), in the DFT code (68 atoms): 34 s on one H100.", "RPBE points that relax a cluster, with the search for lower states (first steps chosen on PET-MAD-S v1.6.0, corrected to them), in the DFT code, 2 runs (68 atoms): 26 to 28 s each on one H100.", "PBEsol points that relax a cluster, with the search for lower states (first steps chosen on PET-MAD-S v1.6.0, corrected to them), in the DFT code, 2 runs (68 atoms): 26 s each on one H100.", "r²SCAN+rVV10 single points of a cluster lifted off its slab, with the search for lower states, in the DFT code, 2 runs (4 atoms): 9 to 13 s each on one H100."]}